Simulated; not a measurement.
{"formula": "Pa2F9", "space_group": "I-43m", "property": "orbital make-up of the electronic states", "method": {"name": "r²SCAN, with Löwdin's projections of the states", "program": "our DFT code", "known_error": "In our tests on 61 crystals, our DFT code and VASP agreed within 0.05 eV on a centre and 1 point on a share nine times in ten, but another choice of orbitals often changes a share by 10 to 60% of itself, and typically moves a centre by 0.1 eV, or by 0.3 for an early metal's d and 0.7 for a metal's p."}, "notes": ["Our DFT code projects the states on free atoms' orbitals, made orthogonal by Löwdin's method, and our own script averages over energy, so counts and shares are approximate.", "A shell's centre is the mean energy of the middle 80% of its filled states, over all its element's atoms, and its marks are the means around their 10% and 90% points. Its count includes its share of the bonds, so a formally empty shell has one too.", "What a shell has below the lowest energy that is counted, as in the 2s bands of N, O and F, is left out, so its count can be short.", "Energies are from the Fermi level, and states are counted down to −12 eV. A shell may have gaps between its marks, so its centre is a mean and needn't be a level. Weight in a distant band can pull a mark far out, and the centre too.", "In reality the 5f states of Pa are much changed by spin–orbit coupling and by correlation, which are left out, so their figures are only a rough guide.", "Densities of states are of both spins, and are converged to about 5%, except beside narrow peaks and in dips. Those at the Fermi level are averaged over about 0.1 eV, so beside a steep edge they take in its tail.", "The rest of the states lies in shells that aren't named, such as most elements' outer s, or in no orbital, as between the atoms. Most metals' empty p shells aren't projected on, so their neighbours' counts and shares take in part of that weight.", "The d shell of Pa is wide enough to take in part of the neighbours' states, so its weight in the filled states and at the Fermi level can be too high.", "The remaining notes are on the crystal's structure and ground state.", "Few compounds of Pa have been made, so a missing competing phase is likelier than usual.", "A partly filled 5f shell has several states in r²SCAN, and a calculation can end in one that is up to 0.1 eV per atom above the lowest, with another gap and another ranking of the magnetic orders.", "r²SCAN can give a metal moments that are too large, or that the real one lacks, and can choose the wrong order."], "caution": "The crystal's structure or ground state is in some doubt; see the notes after the results.", "values": {"filled_shells": {"Pa 6d": {"electrons_per_atom": 1.2, "centre_eV": -7.34, "lower_mark_eV": -8.1, "upper_mark_eV": -5.8}, "Pa 5f": {"electrons_per_atom": 1.4, "centre_eV": -4.12, "lower_mark_eV": -7.3, "upper_mark_eV": 0.0}, "F 2p": {"electrons_per_atom": 5.4, "centre_eV": -6.02, "lower_mark_eV": -7.7, "upper_mark_eV": -4.9}}, "states_at_the_fermi_level_per_eV_per_atom": 0.65, "mean_states_per_eV_per_atom_in_ranges_from_the_fermi_level": {"−1.5 to 0 eV": 0.063, "−0.3 to 0 eV": 0.32, "0 to 0.3 eV": 0.29, "0 to 1.5 eV": 1.39}, "shares_at_the_fermi_level_percent": {"Pa 5f": 94, "F 2p": 4, "the rest": 1}, "states_at_the_fermi_level_per_eV_per_atom_of_its_element": {"Pa 6d": 0.016, "Pa 5f": 3.37, "F 2p": 0.035}}, "structure": {"cell": {"a": 8.516}, "sites": [["Pa", "8c", 0.1877, 0.1877, 0.1877], ["F", "12e", 0.2266, 0, 0], ["F", "24g", 0.2076, 0.2076, 0.4436]], "relaxed_in": "r²SCAN", "starting_structure": "a guess, made by putting other elements into another crystal's structure, and relaxing or resizing it with learned potentials"}, "ground_state": {"method": "r²SCAN", "program": "our DFT code", "energy_above_hull_meV_per_atom": 0, "magnetic_order": "antiferromagnetic"}, "notes_on_the_results": {"notes": ["Within 1.5 eV of the Fermi level the density of states, per eV and atom and averaged over about 0.1 eV, is highest (2.47) at +0.95 eV. It stays above half of that from +0.63 to +1.38 eV. Unaveraged, it is under 0.002, as in a gap or a very light band, from about −4.58 to −0.23 eV.", "The remaining notes are on the crystal's structure and ground state.", "The ground state's moments on protactinium are the spins alone, without the orbital moments that spin–orbit coupling brings. The real moments on protactinium, and their order, may be quite different, or they may vanish.", "The ground state's Fermi level lies about 0.2 eV above a gap of about 4.4 eV, with 4 electrons between them for every 44 atoms. r²SCAN puts the filled 5f levels of protactinium too high and the empty ones too low, which can close a gap. Such salts are usually insulators, so the real crystal may well have a gap."]}, "run_times": {"this_property": ["Our DFT code, r²SCAN single point with density of states (44 atoms, 4×4×4 k-mesh, 8×8×8 k-mesh for the density of states, spin-polarised): 13 min on 16 vCPUs (Intel Xeon)."]}}